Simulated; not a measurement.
{"formula": "La3IrGa3Si2", "space_group": "P-62m", "property": "plasma frequency and Fermi velocity", "method": {"name": "r²SCAN", "program": "The DFT code and BoltzTraP2 26.3.1", "known_error": "In our tests on 28 metals, its plasma frequencies missed the measured ones by 13% in the median and were mostly too high, most of all in the magnets Fe and FeSn, at 1.7 and 2.6 times the measured."}, "notes": ["BoltzTraP2 interpolated the bands from 96 irreducible k-points. The sums over the Fermi surface are at 300 K, without spin–orbit coupling. The plasma frequency is Drude's, unscreened. All electrons are taken to have one mean free path λ, which isn't calculated. Correlations that make electrons heavier are left out."], "structure": {"cell": {"a": 7.243, "c": 4.356}, "sites": [["La", "3f", 0.4096, 0, 0], ["Ir", "1a", 0, 0, 0], ["Ga", "3g", 0.7769, 0, 0.5], ["Si", "2d", "1/3", "2/3", 0.5]], "relaxed_in": "r²SCAN", "starting_structure": "a guess, made by putting other elements into a known structure and scaling its cell"}, "values": {"plasma_frequency_eV": 2.62, "rms_fermi_velocity_1e5_m_per_s": 4.62, "resistivity_times_mean_free_path_1e-16_ohm_m2": 34.0, "lowest_plasma_frequency_eV": 2.29, "highest_plasma_frequency_eV": 3.16, "resistivity_times_mean_free_path_along_best_axis_1e-16_ohm_m2": 21.3, "resistivity_times_mean_free_path_along_worst_axis_1e-16_ohm_m2": 48.4}, "ground_state": {"method": "r²SCAN", "program": "dft", "energy_above_hull_meV_per_atom": 168, "magnetic_order": "none"}, "notes_on_the_results": {"notes": ["The plasma frequency is 2.29 eV in the ab plane and 3.16 along c, with a root mean square of 2.62. On their own k-mesh, these sums have 0.27 states per eV and atom at the Fermi level.", "The resistivity times λ is 48.4 × 10⁻¹⁶ Ω m² in the ab plane and 21.3 along c, with a harmonic mean of 34.0."]}, "run_times": {"this_property": ["r²SCAN single point with band energies, 2 runs (9 atoms, 324 k-points): 67 s (bands at 48 k-points) and 92 s (bands at 96 k-points) on 4 vCPUs (AMD EPYC).", "r²SCAN single point with band energies (9 atoms, 324 k-points, bands at 320 k-points): 27 s on 16 vCPUs (Intel Xeon).", "BoltzTraP2, band interpolation and Boltzmann transport, 2 runs (9 atoms): 3 s (5 bands, 48 irreducible k-points) and 3 s (6 bands, 96 irreducible k-points) on 4 vCPUs (Intel Xeon).", "Together these used 18 vCPU-minutes."]}}